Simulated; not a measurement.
{"formula": "AgPdCl6", "space_group": "C2/c", "property": "a calculation that gave no result", "of": {"calculation": "magnetocrystalline anisotropy", "settings": {"functional": "r2SCAN", "self-consistent": false}}, "method": {"name": "magnetocrystalline anisotropy, for the crystal as relaxed in r²SCAN+rVV10", "program": "dft"}, "notes": ["The remaining notes are on the crystal's structure and ground state.", "Without a U, the gap in r²SCAN+rVV10 of a compound with moments on an open d shell can be several times too narrow.", "r²SCAN+rVV10 can choose the wrong magnetic order, or give one to a crystal that really has none."], "structure": {"cell": {"a": 6.478, "b": 10.59, "c": 11.12, "beta": 93.81}, "sites": [["Ag", "4e", 0, 0.0012, 0.25], ["Pd", "4e", 0, 0.3354, 0.25], ["Cl", "8f", 0.1477, 0.1768, 0.3771], ["Cl", "8f", 0.1439, 0.4875, 0.3773], ["Cl", "8f", 0.2077, 0.1654, 0.8623]], "relaxed_in": "r²SCAN+rVV10", "starting_structure": "a guess, made by putting other elements into another crystal's structure, and relaxing or resizing it with learned potentials"}, "ground_state": {"method": "r²SCAN+rVV10", "program": "dft", "energy_above_hull_meV_per_atom": 0, "magnetic_order": "antiferromagnetic"}, "notes_on_the_results": {"notes": ["The anisotropy is not settled, since second variation couldn't be solved, and self-consistent runs alone aren't made for an order of so low a symmetry. The finest k-mesh has 42 points, with a smearing of 0.05 eV."]}, "run_times": {"this_calculation": ["r²SCAN single point with force-theorem magnetic anisotropy, stopped by an error (16 atoms, 42 k-points, spin-polarised): 42 s on 16 vCPUs (AMD EPYC).", "r²SCAN single point (16 atoms, 42 k-points, spin-polarised): 3.0 min on 4 vCPUs (Intel Xeon).", "pymatgen, Ewald sums of magnetic dipoles: 1 s on 4 vCPUs (AMD EPYC).", "Together these used 23 vCPU-minutes."]}}